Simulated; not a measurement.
{"formula": "LaZn2GaGe", "space_group": "P4/nmm", "property": "plasma frequency and Fermi velocity", "method": {"name": "r²SCAN", "program": "The DFT code and BoltzTraP2 26.3.1", "known_error": "In our tests on 28 metals, its plasma frequencies missed the measured ones by 13% in the median and were mostly too high, most of all in the magnets Fe and FeSn, at 1.7 and 2.6 times the measured."}, "notes": ["BoltzTraP2 interpolated the bands from 4464 irreducible k-points. The sums over the Fermi surface are at 300 K, without spin–orbit coupling. The plasma frequency is Drude's, unscreened. All electrons are taken to have one mean free path λ, which isn't calculated. Correlations that make electrons heavier are left out."], "structure": {"origin_choice": 2, "cell": {"a": 4.31, "c": 10.492}, "sites": [["La", "2c", 0.25, 0.25, 0.2523], ["Zn", "2a", 0.75, 0.25, 0], ["Zn", "2c", 0.25, 0.25, 0.6289], ["Ga", "2b", 0.75, 0.25, 0.5], ["Ge", "2c", 0.25, 0.25, 0.8641]], "relaxed_in": "r²SCAN", "starting_structure": "a guess, made by putting other elements into another crystal's structure, and relaxing or resizing it with learned potentials"}, "values": {"plasma_frequency_eV": 3.3, "rms_fermi_velocity_1e5_m_per_s": 7.19, "resistivity_times_mean_free_path_1e-16_ohm_m2": 36.3, "lowest_plasma_frequency_eV": 1.9, "highest_plasma_frequency_eV": 3.81, "resistivity_times_mean_free_path_along_best_axis_1e-16_ohm_m2": 29.3, "resistivity_times_mean_free_path_along_worst_axis_1e-16_ohm_m2": 69.5}, "ground_state": {"method": "r²SCAN", "program": "dft", "energy_above_hull_meV_per_atom": 0, "magnetic_order": "none"}, "notes_on_the_results": {"notes": ["The plasma frequency is 3.81 eV in the ab plane and 1.90 along c, with a root mean square of 3.30. On their own k-mesh, these sums have 0.16 states per eV and atom at the Fermi level.", "The resistivity times λ is 29.3 × 10⁻¹⁶ Ω m² in the ab plane and 69.5 along c, with a harmonic mean of 36.3."]}, "run_times": {"this_property": ["r²SCAN single point with band energies (10 atoms, 256 k-points, bands at 50 k-points): 18 s on 4 vCPUs (AMD EPYC).", "r²SCAN single point with band energies, 11 runs (10 atoms, 256 k-points): from 10 s (bands at 115 k-points) to 52 s (bands at 2,232 k-points) on 16 vCPUs (AMD EPYC), summing to 4.5 min.", "BoltzTraP2, band interpolation and Boltzmann transport, 5 runs (10 atoms, 4 bands): from 4 s (50 irreducible k-points) to 22 s (1,672 irreducible k-points) on 4 vCPUs, summing to 47 s.", "BoltzTraP2, band interpolation and Boltzmann transport (10 atoms, 4 bands, 4,464 irreducible k-points): 93 s on 32 vCPUs (Intel Xeon).", "Together these used 2.1 vCPU-hours."]}}